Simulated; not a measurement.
{"formula": "Cu10Ge3", "space_group": "P6_3/m", "property": "orbital make-up of the electronic states", "method": {"name": "r²SCAN, with Löwdin's projections of the states", "program": "our DFT code", "known_error": "In our tests on 61 crystals, our DFT code and VASP agreed within 0.05 eV on a centre and 1 point on a share nine times in ten, but another choice of orbitals often changes a share by 10 to 60% of itself, and typically moves a centre by 0.1 eV, or by 0.3 for an early metal's d and 0.7 for a metal's p."}, "notes": ["Our DFT code projects the states on free atoms' orbitals, made orthogonal by Löwdin's method, and our own script averages over energy, so counts and shares are approximate.", "A shell's centre is the mean energy of the middle 80% of its filled states, over all its element's atoms, and its marks are the means around their 10% and 90% points. Its count includes its share of the bonds, so a formally empty shell has one too.", "Energies are from the Fermi level, and states are counted down to −12 eV, or −17 for Ge 4s and Ge 4p. A shell may have gaps between its marks, so its centre is a mean and needn't be a level. Weight in a distant band can pull a mark far out, and the centre too.", "Densities of states are of both spins, and are converged to about 5%, except beside narrow peaks and in dips. Those at the Fermi level are averaged over about 0.1 eV, so beside a steep edge they take in its tail.", "The rest of the states lies in shells that aren't named, such as most elements' outer s, or in no orbital, as between the atoms. Most metals' empty p shells aren't projected on, so their neighbours' counts and shares take in part of that weight."], "caution": "The crystal's structure or ground state is in some doubt; see the notes after the results.", "structure": {"cell": {"a": 7.091, "c": 7.479}, "sites": [["Cu", "2b", 0, 0, 0], ["Cu", "2c", "1/3", "2/3", 0.25], ["Cu", "4f", "1/3", "2/3", 0.5868], ["Cu", "12i", 0.0262, 0.3503, 0.0819], ["Ge", "6h", 0.3213, 0.3036, 0.25]], "relaxed_in": "r²SCAN", "starting_structure": "a guess, made by putting other elements into another crystal's structure, and relaxing or resizing it with learned potentials"}, "values": {"filled_shells": {"Cu 3d": {"electrons_per_atom": 9.8, "centre_eV": -3.45, "lower_mark_eV": -4.9, "upper_mark_eV": -2.2}, "Ge 4s": {"electrons_per_atom": 1.6, "centre_eV": -9.24, "lower_mark_eV": -11.4, "upper_mark_eV": -2.1}, "Ge 4p": {"electrons_per_atom": 3.5, "centre_eV": -4.28, "lower_mark_eV": -7.2, "upper_mark_eV": -0.8}}, "states_at_the_fermi_level_per_eV_per_atom": 0.21, "mean_states_per_eV_per_atom_in_ranges_from_the_fermi_level": {"−1.5 to 0 eV": 0.33, "−0.3 to 0 eV": 0.23, "0 to 0.3 eV": 0.2, "0 to 1.5 eV": 0.23}, "shares_at_the_fermi_level_percent": {"Ge 4p": 37, "Cu 3d": 28, "Ge 4s": 8, "the rest": 27}, "states_at_the_fermi_level_per_eV_per_atom_of_its_element": {"Cu 3d": 0.077, "Ge 4s": 0.07, "Ge 4p": 0.34}}, "ground_state": {"method": "r²SCAN", "program": "our DFT code", "energy_above_hull_meV_per_atom": 55, "magnetic_order": "none"}, "notes_on_the_results": {"notes": ["Within 1.5 eV of the Fermi level the density of states, per eV and atom and averaged over about 0.1 eV, is highest (0.46) at −1.40 eV. Within 1.5 eV of the Fermi level it is lowest (0.17) at +1.20 eV.", "The remaining notes are on the crystal's structure and ground state.", "Another structure of this formula, one built by analogy with a form of Cu₁₀Sn₃, in space group P6_3, lies 19 meV per atom below the crystal."]}, "run_times": {"this_property": ["Our DFT code, r²SCAN single point with density of states (26 atoms, 180 k-points, 1,089-point k-mesh for the density of states): 2.5 min on 16 vCPUs (Intel Xeon)."]}}